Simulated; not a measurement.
{"formula": "FrMnCmSe3", "space_group": "Cmcm", "property": "orbital make-up of the electronic states", "method": {"name": "r²SCAN+rVV10, with Löwdin's projections of the states", "program": "our DFT code", "known_error": "In our tests on 61 crystals, our DFT code and VASP agreed within 0.05 eV on a centre and 1 point on a share nine times in ten, but another choice of orbitals often changes a share by 10 to 60% of itself, and typically moves a centre by 0.1 eV, or by 0.3 for an early metal's d and 0.7 for a metal's p."}, "notes": ["Our DFT code projects the states on free atoms' orbitals, made orthogonal by Löwdin's method, and our own script averages over energy, so counts and shares are approximate.", "A shell's centre is the mean energy of the middle 80% of its filled states, over all its element's atoms, and its marks are the means around their 10% and 90% points. Its count includes its share of the bonds, so a formally empty shell has one too.", "Energies are from the valence-band top, and states are counted down to −12 eV, or −17 for Cm 6d and Se 4p. A shell may have gaps between its marks, so its centre is a mean and needn't be a level. Weight in a distant band can pull a mark far out, and the centre too.", "In reality the 5f states of Cm are much changed by spin–orbit coupling and by correlation, which are left out, so their figures are only a rough guide.", "The shares of the highest filled and the lowest empty state are means over any states that are degenerate with them. Those within 0.3 eV can differ, since a flatter band nearby can outweigh that state.", "The rest of the states lies in shells that aren't named, such as most elements' outer s, or in no orbital, as between the atoms. Most metals' empty p shells aren't projected on, so their neighbours' counts and shares take in part of that weight.", "The d shell of Cm is wide enough to take in part of the neighbours' states, so its weight in the filled states can be too high.", "These states are calculated without spin–orbit coupling, which would split Se 4p.", "The remaining notes are on the crystal's structure and ground state.", "Nearly all the compounds of Cm and Fr from which the hull is built are copies of like elements' compounds, so a missing competing phase is likelier than usual.", "Without a U, the gap in r²SCAN+rVV10 of a compound with moments on an open d shell can be several times too narrow.", "r²SCAN+rVV10 can choose the wrong magnetic order, or give one to a crystal that really has none."], "caution": "The crystal's structure or ground state is in some doubt; see the notes after the results.", "structure": {"cell": {"a": 4.242, "b": 16.045, "c": 11.216}, "sites": [["Fr", "4c", 0, 0.2613, 0.25], ["Mn", "4c", 0, 0.5409, 0.25], ["Cm", "4a", 0, 0, 0], ["Se", "4c", 0, 0.9496, 0.25], ["Se", "8f", 0, 0.3812, 0.5581]], "relaxed_in": "r²SCAN+rVV10", "starting_structure": "a guess, made by putting other elements into another crystal's structure, with its cell estimated from like compounds, by learned potentials and a fit to DFT's volumes"}, "values": {"filled_shells": {"Mn 3d": {"electrons_per_atom": 5.4, "centre_eV": -2.53, "lower_mark_eV": -3.6, "upper_mark_eV": -0.6}, "Cm 6d": {"electrons_per_atom": 2.0, "centre_eV": null, "lower_mark_eV": null, "upper_mark_eV": -1.0}, "Cm 5f": {"electrons_per_atom": 7.2, "centre_eV": -2.56, "lower_mark_eV": -2.8, "upper_mark_eV": -1.9}, "Se 4p": {"electrons_per_atom": 4.8, "centre_eV": -1.92, "lower_mark_eV": -3.6, "upper_mark_eV": -0.5}}, "shares_within_0.3_eV_of_the_valence_band_top_percent": {"Se 4p": 69, "Mn 3d": 20, "Cm 5f": 5, "Cm 6d": 2, "the rest": 4}, "shares_within_0.3_eV_of_the_conduction_band_bottom_percent": {"Mn 3d": 41, "Cm 6d": 26, "Cm 5f": 21, "Se 4p": 5, "the rest": 7}, "shares_of_the_highest_filled_state_percent": {"Se 4p": 72, "Mn 3d": 17, "Cm 5f": 5, "Cm 6d": 1, "the rest": 4}, "shares_of_the_lowest_empty_state_percent": {"Mn 3d": 42, "Cm 6d": 33, "Cm 5f": 16, "Se 4p": 4, "the rest": 6}}, "ground_state": {"method": "r²SCAN+rVV10", "program": "our DFT code", "energy_above_hull_meV_per_atom": 0, "magnetic_order": "antiferromagnetic"}, "notes_on_the_results": {"notes": ["Part of Cm 6d lies far down, among the s bands, which pull its lower mark down to −12.0 eV, and can pull its centre too, which comes out at −3.44 eV, so neither is given as a value.", "The remaining notes are on the crystal's structure and ground state.", "In rougher runs, whose k-points may differ, another magnetic order lies only 0.7 meV per Mn or Cm atom above the one that is given, and has a gap in r²SCAN+rVV10 that is about 0.7 eV narrower.", "In its magnetic order, a distortion shifts atoms by up to 0.01 Å, which is averaged out in the structure that is given."]}, "run_times": {"this_property": ["Our DFT code, r²SCAN+rVV10 single point with density of states (24 atoms, 3×3×3 k-mesh, 245-point k-mesh for the density of states, spin-polarised): 7.6 min on 16 vCPUs (Intel Xeon)."]}}